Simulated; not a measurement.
{"series": "Ordered monolayers: R–COOH → RCOO* + H*; bare wurtzite ZnO(10-10); 2.98 molecules per nm²", "what_changes": "the tail", "about": "These values are gathered from the members' own records, and the series may have further members that aren't given here. A pair of members is compared in the methods that have both. The methods disagree on it if two put it in opposite orders, each by more than any stated margin, and it's otherwise too close to tell if one is within that margin. Signs are counted likewise. A percentage is null where the mean size is within the margin. Agreement between methods doesn't show that they're right.", "quantities": [{"quantity": "the energy of the equation, per molecule, in eV", "methods_and_checks": ["Plane-wave PAW DFT in VASP 6.6.1, at 0 K with no vibrations. rev-vdW-DF2 relaxed the structures, and r²SCAN+rVV10, optB88-vdW and BEEF-vdW are single points on those. These calculations missed our marks against measured monolayers, as their changes of work function are off by 69 to 87%, mostly too negative, and their energies are unchecked. A second, harder search of 55 random layers found a packing over 0.1 eV lower for 3 of them, by up to 0.3 eV (16%). It moved their changes of work function, which depend strongly on the packing, by about 0.14 eV (12%) on average, and by up to 1.6 eV."], "members": [{"member": "R = ethyl", "rev-vdW-DF2": -2.42, "r²SCAN+rVV10": -2.66, "optB88-vdW": -2.62, "BEEF-vdW": -2.26}, {"member": "R = butyl", "rev-vdW-DF2": -2.6, "r²SCAN+rVV10": -2.83, "optB88-vdW": -2.87, "BEEF-vdW": -2.41}, {"member": "R = 1H,1H,2H,2H-perfluorohexyl", "rev-vdW-DF2": -2.81, "r²SCAN+rVV10": -3.14, "optB88-vdW": -3.22, "BEEF-vdW": -2.74}, {"member": "R = pentafluorophenyl", "rev-vdW-DF2": -2.73, "r²SCAN+rVV10": -3.07, "optB88-vdW": -3.06, "BEEF-vdW": -2.6}, {"member": "R = phenyl", "rev-vdW-DF2": -2.62, "r²SCAN+rVV10": -2.91, "optB88-vdW": -2.9, "BEEF-vdW": -2.39}, {"member": "R = benzyl", "rev-vdW-DF2": -2.68, "r²SCAN+rVV10": -2.95, "optB88-vdW": -2.96, "BEEF-vdW": -2.46}, {"member": "R = octyl", "rev-vdW-DF2": -2.89, "r²SCAN+rVV10": -3.1, "optB88-vdW": -3.29, "BEEF-vdW": -2.68}, {"member": "R = 1H,1H,2H,2H-perfluorodecyl", "rev-vdW-DF2": -3.01, "r²SCAN+rVV10": -3.39, "optB88-vdW": -3.61, "BEEF-vdW": -3.05}, {"member": "R = 11-aminoundecyl", "rev-vdW-DF2": -3.2, "r²SCAN+rVV10": -3.44, "optB88-vdW": -3.73, "BEEF-vdW": -2.9}, {"member": "R = 11-hydroxyundecyl", "rev-vdW-DF2": -3.18, "r²SCAN+rVV10": -3.45, "optB88-vdW": -3.71, "BEEF-vdW": -2.81}, {"member": "R = undec-10-enyl", "rev-vdW-DF2": -3.08, "r²SCAN+rVV10": -3.3, "optB88-vdW": -3.57, "BEEF-vdW": -2.84}, {"member": "R = undecyl", "rev-vdW-DF2": -3.12, "r²SCAN+rVV10": -3.34, "optB88-vdW": -3.61, "BEEF-vdW": -2.84}, {"member": "R = 12,12,12-trifluorododecyl", "rev-vdW-DF2": -3.25, "r²SCAN+rVV10": -3.46, "optB88-vdW": -3.78, "BEEF-vdW": -3.06}, {"member": "R = biphenyl-4-yl", "rev-vdW-DF2": -2.97, "r²SCAN+rVV10": -3.24, "optB88-vdW": -3.38, "BEEF-vdW": -2.69}, {"member": "R = dodecyl", "rev-vdW-DF2": -3.2, "r²SCAN+rVV10": -3.41, "optB88-vdW": -3.72, "BEEF-vdW": -2.94}, {"member": "R = octadecyl", "rev-vdW-DF2": -3.67, "r²SCAN+rVV10": -3.9, "optB88-vdW": -4.41, "BEEF-vdW": -3.27}], "agreement": {"margin": 0.1, "all methods": {"on_each_member's_sign": {"agree": 16, "disagree": 0}, "on_each_pair's_order": {"agree": 85, "disagree": 4, "too_close_to_tell": 31}}, "r²SCAN+rVV10 against rev-vdW-DF2": {"on_each_member's_sign": {"agree": 16, "disagree": 0}, "on_each_pair's_order": {"agree": 91, "disagree": 0, "too_close_to_tell": 29}, "mean_difference": -0.26, "mean_absolute_difference_as_percent_of_the_mean_size": 8.8, "mean_absolute_difference_in_changes_between_members_as_percent_of_their_mean_size": 15.7}, "optB88-vdW against rev-vdW-DF2": {"on_each_member's_sign": {"agree": 16, "disagree": 0}, "on_each_pair's_order": {"agree": 98, "disagree": 0, "too_close_to_tell": 22}, "mean_difference": -0.438, "mean_absolute_difference_as_percent_of_the_mean_size": 14.8, "mean_absolute_difference_in_changes_between_members_as_percent_of_their_mean_size": 45.2}, "BEEF-vdW against rev-vdW-DF2": {"on_each_member's_sign": {"agree": 16, "disagree": 0}, "on_each_pair's_order": {"agree": 87, "disagree": 4, "too_close_to_tell": 29}, "mean_difference": 0.218, "mean_absolute_difference_as_percent_of_the_mean_size": 7.5, "mean_absolute_difference_in_changes_between_members_as_percent_of_their_mean_size": 33.3}}}, {"quantity": "the change of work function, in eV", "methods_and_checks": ["Plane-wave PAW DFT in VASP 6.6.1, at 0 K with no vibrations. rev-vdW-DF2 relaxed the structures, and r²SCAN+rVV10, optB88-vdW and BEEF-vdW are single points on those. These calculations missed our marks against measured monolayers, as their changes of work function are off by 69 to 87%, mostly too negative, and their energies are unchecked. A second, harder search of 55 random layers found a packing over 0.1 eV lower for 3 of them, by up to 0.3 eV (16%). It moved their changes of work function, which depend strongly on the packing, by about 0.14 eV (12%) on average, and by up to 1.6 eV."], "members": [{"member": "R = ethyl", "rev-vdW-DF2": -1.15, "r²SCAN+rVV10": -1.1, "optB88-vdW": -1.15, "BEEF-vdW": -1.04}, {"member": "R = butyl", "rev-vdW-DF2": -0.83, "r²SCAN+rVV10": -0.77, "optB88-vdW": -0.82, "BEEF-vdW": -0.73}, {"member": "R = 1H,1H,2H,2H-perfluorohexyl", "rev-vdW-DF2": 0.44, "r²SCAN+rVV10": 0.51, "optB88-vdW": 0.45, "BEEF-vdW": 0.55}, {"member": "R = pentafluorophenyl", "rev-vdW-DF2": 0.06, "r²SCAN+rVV10": 0.1, "optB88-vdW": 0.07, "BEEF-vdW": 0.17}, {"member": "R = phenyl", "rev-vdW-DF2": -0.89, "r²SCAN+rVV10": -0.84, "optB88-vdW": -0.9, "BEEF-vdW": -0.82}, {"member": "R = benzyl", "rev-vdW-DF2": -0.83, "r²SCAN+rVV10": -0.78, "optB88-vdW": -0.83, "BEEF-vdW": -0.73}, {"member": "R = octyl", "rev-vdW-DF2": -0.78, "r²SCAN+rVV10": -0.73, "optB88-vdW": -0.78, "BEEF-vdW": -0.69}, {"member": "R = 1H,1H,2H,2H-perfluorodecyl", "rev-vdW-DF2": 0.42, "r²SCAN+rVV10": 0.49, "optB88-vdW": 0.43, "BEEF-vdW": 0.53}, {"member": "R = 11-aminoundecyl", "rev-vdW-DF2": -0.48, "r²SCAN+rVV10": -0.42, "optB88-vdW": -0.47, "BEEF-vdW": -0.39}, {"member": "R = 11-hydroxyundecyl", "rev-vdW-DF2": -0.7, "r²SCAN+rVV10": -0.65, "optB88-vdW": -0.69, "BEEF-vdW": -0.61}, {"member": "R = undec-10-enyl", "rev-vdW-DF2": -0.55, "r²SCAN+rVV10": -0.49, "optB88-vdW": -0.54, "BEEF-vdW": -0.46}, {"member": "R = undecyl", "rev-vdW-DF2": -0.7, "r²SCAN+rVV10": -0.65, "optB88-vdW": -0.7, "BEEF-vdW": -0.61}, {"member": "R = 12,12,12-trifluorododecyl", "rev-vdW-DF2": -0.17, "r²SCAN+rVV10": -0.11, "optB88-vdW": -0.16, "BEEF-vdW": -0.06}, {"member": "R = biphenyl-4-yl", "rev-vdW-DF2": -1.11, "r²SCAN+rVV10": -1.06, "optB88-vdW": -1.11, "BEEF-vdW": -1.02}, {"member": "R = dodecyl", "rev-vdW-DF2": -0.79, "r²SCAN+rVV10": -0.74, "optB88-vdW": -0.79, "BEEF-vdW": -0.7}, {"member": "R = octadecyl", "rev-vdW-DF2": -0.77, "r²SCAN+rVV10": -0.72, "optB88-vdW": -0.77, "BEEF-vdW": -0.68}], "agreement": {"margin": 0.3, "all methods": {"on_each_member's_sign": {"agree": 14, "disagree": 0, "too_close_to_tell": 2}, "on_each_pair's_order": {"agree": 73, "disagree": 0, "too_close_to_tell": 47}}, "r²SCAN+rVV10 against rev-vdW-DF2": {"on_each_member's_sign": {"agree": 14, "disagree": 0, "too_close_to_tell": 2}, "on_each_pair's_order": {"agree": 73, "disagree": 0, "too_close_to_tell": 47}, "mean_difference": 0.0544, "mean_absolute_difference_as_percent_of_the_mean_size": 8.2, "mean_absolute_difference_in_changes_between_members_as_percent_of_their_mean_size": 1.6}, "optB88-vdW against rev-vdW-DF2": {"on_each_member's_sign": {"agree": 14, "disagree": 0, "too_close_to_tell": 2}, "on_each_pair's_order": {"agree": 73, "disagree": 0, "too_close_to_tell": 47}, "mean_difference": 0.00438, "mean_absolute_difference_as_percent_of_the_mean_size": 0.8, "mean_absolute_difference_in_changes_between_members_as_percent_of_their_mean_size": 1.2}, "BEEF-vdW against rev-vdW-DF2": {"on_each_member's_sign": {"agree": 14, "disagree": 0, "too_close_to_tell": 2}, "on_each_pair's_order": {"agree": 73, "disagree": 0, "too_close_to_tell": 47}, "mean_difference": 0.0963, "mean_absolute_difference_as_percent_of_the_mean_size": 14.4, "mean_absolute_difference_in_changes_between_members_as_percent_of_their_mean_size": 2.3}}}]}